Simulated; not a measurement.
{"formula": "GdSbO4", "space_group": "P2_1/c", "property": "effective masses", "method": {"name": "r²SCAN without spin–orbit coupling or phonons, as the bare bands' conductivity masses, averaged over each edge's carriers at 300 K", "program": "The DFT code and BoltzTraP2 26.3.1", "known_error": "We have no test on magnets or on bands as narrow as its holes', whose masses depend strongly on the functional, and whose real carriers often hop as small polarons."}, "notes": ["A carrier's mass is the harmonic mean over directions.", "The distance to the next band is the least at one k-point, among the states within 0.1 eV of the edge.", "The moments are held in their order, which a real crystal may have lost at 300 K. Another order, even of nearly the same energy, can halve or double a heavy mass.", "Coordinates of k are in the reciprocal axes of the conventional cell.", "The remaining notes are on the crystal's structure and ground state.", "The gap in r²SCAN is typically 20 to 30% too narrow, by our tests.", "r²SCAN can choose the wrong magnetic order, or give one to a crystal that really has none."], "values": {"electron_mass_mₑ": 0.55, "electron_masses_by_direction_mₑ": {"along b": 0.48, "at 4° from the normal to the ab plane": 0.55, "at 4° from a": 0.67}, "electron_density_of_states_mass_mₑ": 0.54, "effective_density_of_conduction_states_at_300_K_per_cm3": 9.9e+18, "conduction_bottom_at": "Γ", "distance_to_the_next_conduction_band_of_its_spin_eV": 1.54, "hole_mass_mₑ": 11, "hole_masses_by_direction_mₑ": {"along b": 6.2, "at 8° from the normal to the ab plane": 16, "at 8° from a": 22}, "hole_density_of_states_mass_mₑ": 13, "effective_density_of_valence_states_at_300_K_per_cm3": 1.2e+21, "valence_top_at": "near k = (0.37, 0, −0.52)", "distance_to_the_next_valence_band_of_its_spin_eV": 0.0}, "structure": {"cell": {"a": 7.632, "b": 5.408, "c": 7.549, "beta": 99.39}, "sites": [["Gd", "4e", 0.1466, 0.2252, 0.3937], ["Sb", "4e", 0.3372, 0.7314, 0.1957], ["O", "4e", 0.117, 0.5236, 0.1743], ["O", "4e", 0.176, 0.0046, 0.1239], ["O", "4e", 0.3311, 0.6286, 0.9417], ["O", "4e", 0.4363, 0.0912, 0.8034]], "relaxed_in": "r²SCAN", "starting_structure": "a guess, made by putting other elements into another crystal's structure, and relaxing or resizing it with learned potentials"}, "ground_state": {"method": "r²SCAN", "program": "dft", "energy_above_hull_meV_per_atom": 0, "magnetic_order": "antiferromagnetic"}, "run_times": {"this_property": ["r²SCAN single point with band energies, 6 runs (24 atoms, 120 k-points, spin-polarised): from 57 s (bands at 55 k-points) to 4.9 min (bands at 320 k-points) on 16 vCPUs, summing to 16 min.", "BoltzTraP2, band interpolation and Boltzmann transport (24 atoms, 20 bands, 528 irreducible k-points): 8 s on 4 vCPUs (Intel Xeon).", "Together these used 4.3 vCPU-hours."]}}